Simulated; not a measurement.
{"material": "Fdd2 PtF₄(100) on R-3m Sr₃V₂O₈(0001)", "family": "junctions of semiconductors and insulators", "design": {"substrate": "Sr3V2O8", "film": "PtF4", "fit": 1}, "method": "One abrupt interface between two stoichiometric slabs in vacuum, at 0 K, with the film strained to the substrate. Indices are on the axes of each space group's standard setting. Each crystal was relaxed beforehand in r²SCAN+rVV10 in VASP. The learned potential PET-MAD ranked its faces and endings, and with D3 chose the arrangement, and but for magnetic metals and some other magnets set the film's thinning and inner displacements and each slab's far face, which DFT holds as they are. r²SCAN+rVV10 in our DFT code (PAW, 480 eV, dipole correction) relaxed up to 6 Å on each side of the interface, and the same atoms of each slab alone, for up to three pairs of endings. The values are those of the pair with the highest work of separation less the cost of its two cuts, which is the potential's less what the bare slabs gain in DFT. Band edges are those of the unstrained bulk crystals in HSE06, plus any spin–orbit shift from r²SCAN in VASP, lined up by the atoms' potentials in each slab's middle, and followed to the interface along any field there.", "check_against_measurements": {"summary": "The valence offsets were compared with published measurements on 103 pairs, whatever face was measured, and the conduction offsets on 40, many of them derived from measured gaps. They were 0.91 and 0.93 eV off (root mean square). Half of the valence offsets were within 0.38 eV, but 19 missed by over 1 eV, and the worst by 3.9 eV. Sorted afterwards, those with a face that is said to be made neutral by a partly filled plane, or with a warning of a field, did no better than predicting no change, and those with a gap of over 6 eV were about 1.2 eV off. The work and the dipole are unchecked. About a fifth of the library was added after this comparison: most of its magnets, ordered alloys and semimetals, every crystal of over 24 atoms, and those with Pr, Nd or a noble gas.", "properties": {"valence offset": {"bar": "missed, with a mean error in a change of 0.92 eV, against a bar of 0.35 and 1.76 for predicting no change", "least_change_taken_as_resolved": "0.95 eV"}, "conduction offset": {"bar": "missed, with a mean error in a change of 0.70 eV, against a bar of 0.35 and 1.42 for predicting no change", "least_change_taken_as_resolved": "0.95 eV"}}}, "known_limit": "Our DFT code often warns that a k-mesh, which is shifted off Γ, lacks the crystal's symmetry. For 107 bulk crystals with that warning, the HSE06 gaps were within 0.1 eV of VASP's. Its effect on the slabs is untested.", "warnings": ["Nothing tests how far the two crystals would react in time, or whether this interface could be grown. Other faces, endings or oxygen contents can give very different values."], "caution": "Some of these results are doubtful; see the notes after them.", "substrate": {"formula": "Sr3V2O8", "space_group": "R-3m", "lattice_lengths_A": [5.579, 5.579, 20.135], "face": "(0001)", "cells_in_the_ending": 1, "outer_planes_before_relaxing": "Sr, O₃ at 0.6 Å, V at 1.2 Å, SrO at 2.5 Å", "on_the_relaxed_bare_face": "each element's outermost atom lies at a depth of 0.0 Å for Sr, 0.2 Å for O and 1.0 Å for V", "hse06_gap_eV": 5.23, "r2scan_rvv10_gap_without_spin_orbit_coupling_eV": 4.06, "spin_orbit_coupling_included": true, "bare_ionisation_energy_eV": 5.38, "bare_electron_affinity_eV": 0.14}, "film": {"formula": "PtF4", "space_group": "Fdd2", "lattice_lengths_A": [9.236, 9.595, 5.534], "face": "(100)", "cells_in_the_ending": 1, "outer_planes_before_relaxing": "F₂, Pt at 1.2 Å, F₄ at 2.3 Å (the cut goes through a plane of F₄, and leaves it partly filled, with F₂)", "on_the_relaxed_bare_face": "each element's outermost atom lies at a depth of 0.0 Å for F and 1.4 Å for Pt", "note": "The lattice lengths are the unstrained crystal's, and the bare levels the strained film's.", "hse06_gap_eV": 3.3, "r2scan_rvv10_gap_without_spin_orbit_coupling_eV": 1.82, "spin_orbit_coupling_included": true, "bare_ionisation_energy_eV": 11.7, "bare_electron_affinity_eV": 8.4}, "fit": "1 cell of PtF₄(100) on 1 of Sr₃V₂O₈(0001), with [001] along [1-210], in 27.0 Å² and 79 atoms; the film is strained by +0.8% and +0.7% in the plane and −0.6% along its normal", "values": {"valence_offset_eV": -0.39, "conduction_offset_eV": -2.32, "work_of_separation_J_per_m2": 1.26, "shortest_distance_across_A": 2.06, "interface_dipole_eV": 5.93, "alignment": "staggered (type II), with the lower conduction edge in PtF₄ and the higher valence edge in Sr₃V₂O₈"}, "standard_errors": {}, "definitions": {"valence_offset_eV": "The film's valence edge less the substrate's.", "conduction_offset_eV": "The film's conduction edge less the substrate's.", "work_of_separation_J_per_m2": "The energy to part the interface into two relaxed slabs, with the film still strained.", "shortest_distance_across_A": "The shortest distance between an atom of the substrate and one of the film.", "interface_dipole_eV": "How far joining raises the film's levels against the substrate's, from where a common vacuum level puts them."}, "search": ["the learned potential PET-MAD, with D3's dispersion, relaxed 32 placings, and has a work of separation of 1.27 J/m² for this one", "Sr₃V₂O₈ ends, before relaxing and in one cell of its face, in Sr, O₃ at 0.6 Å, V at 1.2 Å, SrO at 2.5 Å", "PtF₄ ends, before relaxing and in one cell of its face, in F₂, Pt at 1.2 Å, F₄ at 2.3 Å (the cut goes through a plane of F₄, and leaves it partly filled, with F₂)"], "other_endings": [], "bonding": "shortest distance across 2.06 Å (Pt–O, the film's atom first); contacts within 1.17 times their covalent radii and 0.7 Å of both atoms' shortest: Pt–O 3.7 per nm² at 2.06 Å, F–Sr 7.4 per nm² at 2.51–2.65 Å", "structure": {"cell_A": [[5.579, 0.0, 0.0], [-2.789, 4.831, 0.0], [0.0, 0.0, 51.2]], "symbols": "Sr O O O V O Sr O V O O O Sr Sr O O O V O Sr O V O O O Sr Sr O O O V O Sr O V O O O Sr F F Pt F F F F Pt F F F F Pt F F F F Pt F F F F Pt F F F F Pt F F F F Pt F F F F Pt F F", "substrate_atoms": 39, "positions_from_the_learned_potential_A": [[5.48, 0.01, 6.66], [4.23, 2.18, 7.09], [1.51, 2.73, 7.29], [2.42, 0.12, 6.9], [2.74, 1.61, 7.68], [-2.6, 4.67, 8.94], [-0.16, 3.41, 9.08], [2.88, 1.29, 9.35], [5.57, 0.0, 10.62], [1.4, 3.99, 11.15], [-1.42, 4.08, 11.29], [-0.07, 1.63, 11.12], [2.79, 1.61, 11.76], [0.0, 3.22, 13.18], [1.4, 0.81, 13.78], [4.18, 0.81, 13.78], [2.79, 3.22, 13.78], [2.79, 4.83, 14.36], [-0.0, 3.22, 15.59], [2.79, 1.61, 15.83], [2.79, 4.83, 16.06], [-0.0, 3.22, 17.29], [4.18, 2.42, 17.87], [1.4, 2.42, 17.87], [2.79, 0.0, 17.87], [2.79, 4.83, 18.47], [2.79, 1.61, 19.89], [1.3, 4.22, 20.49], [-1.49, 3.87, 20.52], [0.12, 1.66, 20.33], [0.01, 3.22, 21.05], [2.26, 1.41, 22.33], [0.05, 0.18, 22.39], [0.08, 3.0, 22.7], [2.82, 1.71, 23.91], [1.61, 1.46, 25.27], [4.0, 0.54, 24.15], [3.43, 3.26, 24.0], [-0.06, 3.54, 25.35], [0.86, 4.1, 44.54], [2.31, 1.85, 44.22], [1.88, 3.34, 43.19], [-2.09, 4.26, 43.6], [4.03, 0.08, 42.04], [2.84, 2.41, 41.68], [0.02, 2.35, 42.63], [4.6, 1.69, 41.07], [0.61, 0.91, 40.37], [3.37, 1.04, 39.68], [-0.76, 3.34, 39.99], [1.87, 3.43, 39.72], [0.55, 4.19, 38.6], [4.56, 0.23, 37.46], [1.87, 0.17, 37.46], [0.48, 2.59, 37.44], [3.17, 2.65, 37.44], [1.95, 1.77, 36.3], [3.27, 1.05, 35.16], [0.46, 0.93, 35.18], [1.85, 3.33, 35.12], [-0.92, 3.47, 35.15], [-2.24, 4.19, 34.01], [1.77, 0.23, 32.86], [4.65, 0.17, 32.87], [3.26, 2.59, 32.85], [0.38, 2.65, 32.85], [-0.84, 1.77, 31.71], [0.47, 1.0, 30.6], [3.25, 0.86, 30.62], [-0.9, 3.35, 30.53], [1.73, 3.42, 30.67], [0.6, 4.18, 29.38], [4.73, 0.25, 28.44], [2.21, 0.18, 27.85], [0.64, 2.65, 28.0], [3.23, 2.67, 28.69], [2.37, 2.06, 27.1], [4.1, 1.73, 26.37], [2.39, 3.81, 26.33]], "relaxed_positions_A": [[5.48, 0.01, 6.66], [4.23, 2.18, 7.09], [1.51, 2.73, 7.29], [2.42, 0.12, 6.9], [2.74, 1.61, 7.68], [-2.6, 4.67, 8.94], [-0.16, 3.41, 9.08], [2.88, 1.29, 9.35], [5.57, 0.0, 10.62], [1.4, 3.99, 11.15], [-1.42, 4.08, 11.29], [-0.07, 1.63, 11.12], [2.79, 1.61, 11.76], [0.0, 3.22, 13.18], [1.4, 0.81, 13.78], [4.18, 0.81, 13.78], [2.79, 3.22, 13.78], [2.79, 4.83, 14.36], [0.0, 3.22, 15.59], [2.79, 1.61, 15.83], [2.79, 4.83, 16.06], [0.0, 3.22, 17.29], [4.18, 2.42, 17.87], [1.4, 2.42, 17.87], [2.79, 0.0, 17.87], [2.79, 4.83, 18.47], [2.79, 1.61, 19.89], [1.28, 4.23, 20.48], [-1.51, 3.81, 20.56], [0.16, 1.66, 20.36], [0.02, 3.21, 21.07], [2.29, 1.28, 22.38], [0.01, 0.16, 22.39], [0.16, 3.0, 22.73], [2.83, 1.68, 23.94], [1.64, 1.44, 25.33], [4.06, 0.58, 24.23], [3.4, 3.25, 23.99], [-0.04, 3.47, 25.23], [0.9, 4.12, 44.54], [2.35, 1.88, 44.22], [1.92, 3.37, 43.19], [-2.05, 4.28, 43.6], [4.07, 0.1, 42.04], [2.88, 2.44, 41.68], [0.06, 2.37, 42.63], [4.64, 1.72, 41.07], [0.65, 0.93, 40.37], [3.41, 1.06, 39.68], [-0.72, 3.36, 39.99], [1.91, 3.46, 39.72], [0.59, 4.21, 38.6], [4.6, 0.25, 37.45], [1.91, 0.19, 37.46], [0.52, 2.61, 37.44], [3.21, 2.67, 37.44], [1.99, 1.79, 36.3], [3.31, 1.07, 35.16], [0.5, 0.95, 35.18], [1.9, 3.36, 35.12], [-0.88, 3.5, 35.15], [-2.2, 4.21, 34.01], [1.81, 0.25, 32.86], [4.7, 0.19, 32.87], [3.3, 2.61, 32.85], [0.43, 2.67, 32.85], [-0.8, 1.79, 31.71], [0.5, 1.01, 30.61], [3.3, 0.88, 30.63], [-0.85, 3.36, 30.52], [1.76, 3.43, 30.7], [0.65, 4.2, 29.4], [4.78, 0.29, 28.47], [2.26, 0.2, 27.91], [0.64, 2.67, 28.06], [3.2, 2.71, 28.73], [2.37, 2.08, 27.14], [4.11, 1.79, 26.43], [2.34, 3.81, 26.35]], "largest_force_eV_per_A": 0.033}, "notes_on_the_results": {"warnings": ["Alone, the slab of PtF₄ has states deep in its gap, as a face that isn't fully reconstructed does. Its bare levels, the dipole and the work may therefore be far from a real surface's, and so may the line-up where the crystals hardly bond.", "Alone, the slab of PtF₄ has rearranged, moving an atom of F by 2.2 Å. Its bare levels are that slab's, and the work is measured against it."]}, "run_times": ["structure search with the learned potential PET-MAD and D3 (79 atoms): 276 s on 16 vCPUs (AMD EPYC).", "r²SCAN+rVV10 potentials and edges of a bulk crystal in our DFT code, 2 runs (10 to 13 atoms): 11 to 12 s each on 16 vCPUs (AMD EPYC).", "HSE06 band edges of a bulk crystal in our DFT code, 2 runs (10 to 13 atoms): 19 to 22 s each on 16 vCPUs (AMD EPYC).", "r²SCAN+rVV10 relaxation of a slab in our DFT code, 3 runs (39 to 79 atoms): 59 to 856 s each on 16 vCPUs (AMD EPYC, Intel Xeon).", "r²SCAN+rVV10 single point of a slab in our DFT code, 3 runs (39 to 79 atoms): 54 to 495 s each on 16 vCPUs (Intel Xeon)."]}